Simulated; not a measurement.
{"subject": "Diffusion of Mo along the (10-11)[1-210] symmetric tilt boundary of Ru (hcp)", "series": ["Solutes and the host's own atoms diffusing along the (10-11)[1-210] symmetric tilt boundary of Ru (hcp), in which the moving element changes", "Diffusion of Mo along grain boundaries of Ru (hcp), in which the boundary changes", "Diffusion of Mo along the (10-11)[1-210] symmetric tilt boundary of metals, in which the host changes"], "method": "Plane-wave PAW r²SCAN, at a cutoff of 450 eV, with no spin–orbit coupling, zero-point energy, tunnelling or entropy. The periodic cell has 140 sites and one defect, 8.3 Å from its images. Its size is fixed, as are the atoms at its second boundary, 14.4 Å away. The perfect crystal's cell has 96 sites, and meshes that are about as dense. A learned potential proposed the defect's forms and the hops between them, some of several atoms at once, within about 4.5 Å of the boundary. An optimiser of ours then relaxed on r²SCAN's forces the forms that might be lowest, and the forms and saddles of the lowest routes, aiming at 0.03 eV/Å, on 6 k-points and with a Gaussian smearing of 0.25 eV. Those runs had no spin. It passed by those of the host's hops that the potential, corrected by the case's DFT results, put about 0.3 eV or more under their route's top. Hops in which atoms pass from site to site in a ring round the cell were left out. Each relaxed hop was traced from end to end, in steps that move no atom by more than about 1 Å, so a short one may have no points but its ends and its top. No frequencies were calculated. Each energy is a single point on 29 k-points, with a search for lower electronic states, extrapolated from a smearing of 0.15 eV. There the program solves a few k-points and interpolates to the rest, and the search's trials take a coarser mesh. The other methods are such single points on r²SCAN's deciding structures, on 29 k-points, scaled to their own volume of Ru: PBEsol (360 eV, lengths × 0.9954) and RPBE (360 eV, lengths × 1.0116). Lengths, charges and moments are r²SCAN's. A route is a chain of hops that carries Mo on without end, at least partly along the named direction, and its migration barrier is its highest point over that defect's lowest form. A guest and its vacancy or extra atom travel together, within about half the cell's width, so routes on which they part are left out. Each activation energy counts from the lowest state in its own cell, so where the boundary binds the mover it can have a higher one than the crystal and still carry more. An activation energy adds the cost of forming that defect from the lowest state of Mo in the same cell, with the host's atoms taken from or given to the perfect crystal.", "known_errors": "In random cases without a gap, a second search, twice as hard and on another potential, changed the easiest direction's value by 0.03 eV on average (2% of the mean value), and by over 0.1 eV in 4 of 32, and the other direction's by 0.02 eV on average (1% of the mean value), and by over 0.1 eV in 3 of 32. In tests, mostly of metals' grain boundaries, a new search in a cell of about twice the area changed the easiest direction's value by 0.15 eV on average (8% of the mean value), and by over 0.1 eV in 7 of 12, and the other direction's by 0.13 eV on average (6% of the mean value), and by over 0.1 eV in 3 of 11. One ordered boundary or interface at 0 K isn't a real one, which is more disordered and has many routes.", "lab_check": "This sort missed its lab check, of activation energies in metals. Differences between guests in one metal were off by 0.41 eV, or 148% of their measured size. Differences between metals' self-diffusion were off by 0.50 eV, or 54% of their measured size. Most guests' measurements are of the triple product, which includes segregation, and were compared with the route's top over the guest in the perfect crystal. The median of three of our higher-energy boundaries stood for a polycrystal. Each was taken in its easiest direction, though a real polycrystal needs the harder ones too.", "clean_boundary": {"method": "r²SCAN", "crystal": "hcp", "disorientation_deg": 57.59, "energy_J_m2": 0.591, "excess_volume_A": 0.06, "work_of_separation_J_m2": 5.73, "roomiest_hole_radius_A": 1.89, "roomiest_hole_radius_in_the_bulk_A": 1.89, "repeat_in_coincidence_cells": 1, "found_by": "A search of 1,969 trials on interatomic potentials, ranked by the learned PET-MAD, varied the grains' slide, the boundary's number of atoms and its repeat, at the crystal's composition. r²SCAN relaxed the lowest candidates, and this is the lowest of those that ended soundly, or the simplest that ties with it."}, "in_the_perfect_crystal": [{"defect": "Mo on a site", "searched": {"PET-MAD": {"starts": 5, "forms": 1}, "r²SCAN": {"forms": 1}}, "forms": [{"form": "A", "Mo": {"neighbours_A": {"Ru": [2.65, 2.65, 2.65, 2.65, 2.65, 2.65, 2.72, 2.72, 2.72, 2.72, 2.72, 2.72]}, "next_atom_beyond_those_A": 3.78, "Voronoi_volume_A3": 13.7, "from_the_nearest_Ru_site_A": 0.0, "Bader_charge_e": 0.85}, "over_the_lowest_form_eV": {"r²SCAN": 0.0}}], "lowest_form_over_the_lowest_state_of_Mo_here_eV": {"r²SCAN": 0.0, "PBEsol": 0.0, "RPBE": 0.0}}, {"defect": "Mo in place of Ru, with one Ru vacancy", "searched": {"PET-MAD": {"starts": 40, "forms": 15, "paths": 56}, "r²SCAN": {"forms": 11, "paths": 4, "further_tops_looked_at": 10}}, "forms": [{"form": "A", "Mo": {"neighbours_A": {"Ru": [2.64, 2.65, 2.65, 2.66, 2.67, 2.68, 2.69, 2.71, 2.71, 2.72, 2.73, 2.73]}, "next_atom_beyond_those_A": 3.76, "Voronoi_volume_A3": 13.7, "from_the_nearest_Ru_site_A": 0.03, "Bader_charge_e": 0.86}, "emptiest_Ru_site_before_it_was_emptied": {"neighbours_A": {"Ru": [2.64, 2.64, 2.64, 2.64, 2.64, 2.64, 2.7, 2.7, 2.7, 2.7, 2.7, 2.7]}, "next_atom_beyond_those_A": 3.78, "Voronoi_volume_A3": 13.5}, "nearest_atom_to_that_site_now_A": 2.59, "Mo_to_that_A": 5.02, "over_the_lowest_form_eV": {"r²SCAN": 0.0}}, {"form": "B", "Mo": {"neighbours_A": {"Ru": [2.65, 2.65, 2.65, 2.65, 2.65, 2.65, 2.72, 2.72, 2.72, 2.72, 2.74, 2.74]}, "next_atom_beyond_those_A": 3.77, "Voronoi_volume_A3": 13.7, "from_the_nearest_Ru_site_A": 0.0, "Bader_charge_e": 0.87}, "emptiest_Ru_site_before_it_was_emptied": {"neighbours_A": {"Ru": [2.64, 2.64, 2.64, 2.64, 2.64, 2.64, 2.7, 2.7, 2.7, 2.7, 2.7, 2.7]}, "next_atom_beyond_those_A": 3.78, "Voronoi_volume_A3": 13.5}, "nearest_atom_to_that_site_now_A": 2.61, "Mo_to_that_A": 5.41, "over_the_lowest_form_eV": {"r²SCAN": 0.0}}, {"form": "C", "Mo": {"neighbours_A": {"Ru": [2.62, 2.62, 2.63, 2.63, 2.68, 2.69, 2.69, 2.72, 2.72, 2.78, 2.78]}, "next_atom_beyond_those_A": 3.71, "Voronoi_volume_A3": 14.9, "from_the_nearest_Ru_site_A": 0.09, "Bader_charge_e": 0.83}, "emptiest_Ru_site_before_it_was_emptied": {"neighbours_A": {"Ru": [2.64, 2.64, 2.64, 2.64, 2.64, 2.64, 2.7, 2.7, 2.7, 2.7, 2.7, 2.7]}, "next_atom_beyond_those_A": 3.78, "Voronoi_volume_A3": 13.5}, "nearest_atom_to_that_site_now_A": 2.55, "Mo_to_that_A": 2.55, "over_the_lowest_form_eV": {"r²SCAN": 0.02}}, {"form": "D", "Mo": {"neighbours_A": {"Ru": [2.65, 2.65, 2.65, 2.65, 2.65, 2.65, 2.71, 2.72, 2.72, 2.72, 2.72, 2.76]}, "next_atom_beyond_those_A": 3.77, "Voronoi_volume_A3": 13.7, "from_the_nearest_Ru_site_A": 0.01, "Bader_charge_e": 0.85}, "emptiest_Ru_site_before_it_was_emptied": {"neighbours_A": {"Ru": [2.64, 2.64, 2.64, 2.64, 2.64, 2.64, 2.7, 2.7, 2.7, 2.7, 2.7, 2.7]}, "next_atom_beyond_those_A": 3.78, "Voronoi_volume_A3": 13.5}, "nearest_atom_to_that_site_now_A": 2.6, "Mo_to_that_A": 4.65, "over_the_lowest_form_eV": {"r²SCAN": 0.07}}, {"form": "E", "Mo": {"neighbours_A": {"Ru": [2.65, 2.65, 2.65, 2.65, 2.65, 2.65, 2.72, 2.72, 2.72, 2.72, 2.73, 2.73]}, "next_atom_beyond_those_A": 3.78, "Voronoi_volume_A3": 13.7, "from_the_nearest_Ru_site_A": 0.0, "Bader_charge_e": 0.85}, "emptiest_Ru_site_before_it_was_emptied": {"neighbours_A": {"Ru": [2.64, 2.64, 2.64, 2.64, 2.64, 2.64, 2.7, 2.7, 2.7, 2.7, 2.7, 2.7]}, "next_atom_beyond_those_A": 3.78, "Voronoi_volume_A3": 13.5}, "nearest_atom_to_that_site_now_A": 2.61, "Mo_to_that_A": 6.02, "over_the_lowest_form_eV": {"r²SCAN": 0.08}}], "lowest_form_over_the_lowest_state_of_Mo_here_eV": {"r²SCAN": 2.81, "PBEsol": 3.04, "RPBE": 2.65}, "main_hops": [{"hop": 1, "between_forms": ["C", "C"], "atoms_that_move_A": [["Mo", 2.46]], "Mo_at_the_top": {"neighbours_A": {"Ru": [2.44, 2.45, 2.45, 2.45]}, "next_atom_beyond_those_A": 2.99, "Voronoi_volume_A3": 17.3, "Bader_charge_e": 0.84}, "top_over_its_two_ends_eV": {"r²SCAN": [1.59, 1.59]}, "top_over_the_lowest_form_eV": {"r²SCAN": 1.61}}, {"hop": 2, "between_forms": ["C", "D"], "atoms_that_move_A": [["Ru", 2.67]], "Ru_at_the_top": {"neighbours_A": {"Ru": [2.39, 2.44, 2.44, 2.54, 2.8, 2.81, 2.84, 2.84]}, "next_atom_beyond_those_A": 3.45, "Voronoi_volume_A3": 16.7, "Bader_charge_e": 0.08}, "top_over_its_two_ends_eV": {"r²SCAN": [2.31, 2.27]}, "top_over_the_lowest_form_eV": {"r²SCAN": 2.34}}, {"hop": 3, "between_forms": ["E", "B"], "atoms_that_move_A": [["Ru", 2.58]], "Ru_at_the_top": {"neighbours_A": {"Ru": [2.45, 2.45, 2.45, 2.45]}, "next_atom_beyond_those_A": 2.94, "Voronoi_volume_A3": 17.2, "Bader_charge_e": 0.08}, "top_over_its_two_ends_eV": {"r²SCAN": [2.3, 2.37]}, "top_over_the_lowest_form_eV": {"r²SCAN": 2.37}}, {"hop": 4, "between_forms": ["E", "D"], "atoms_that_move_A": [["Ru", 2.68]], "Ru_at_the_top": {"neighbours_A": {"Ru": [2.39, 2.44, 2.44, 2.55, 2.79, 2.81, 2.81, 2.82]}, "next_atom_beyond_those_A": 3.47, "Voronoi_volume_A3": 16.7, "Bader_charge_e": 0.09}, "top_over_its_two_ends_eV": {"r²SCAN": [2.37, 2.38]}, "top_over_the_lowest_form_eV": {"r²SCAN": 2.45}}], "lowest_route_in_any_direction": {"hops_in_a_repeat": 14, "repeat_A": 4.26, "highest_hop": 4, "migration_barrier_eV": {"r²SCAN": 2.45, "PBEsol": 2.52, "RPBE": 2.25}}}, {"defect": "Mo as an interstitial, or on a site beside an interstitial Ru atom", "not_calculated": "The learned potential put this defect's forms, and any routes that it found, over 1 eV above another's."}], "at_the_boundary": [{"defect": "Mo on a site", "searched": {"PET-MAD": {"starts": 22, "forms": 6}, "r²SCAN": {"forms": 5}}, "forms": [{"form": "A", "Mo": {"height_A": 0.0, "neighbours_A": {"Ru": [2.62, 2.62, 2.63, 2.71, 2.71, 2.74, 2.74, 2.74, 2.74, 2.89, 2.89, 2.89, 2.89]}, "next_atom_beyond_those_A": 3.76, "Voronoi_volume_A3": 14.3, "from_the_nearest_Ru_site_A": 0.02, "Bader_charge_e": 0.85}, "over_the_lowest_form_eV": {"r²SCAN": 0.0}}], "lowest_form_over_the_lowest_state_of_Mo_here_eV": {"r²SCAN": 0.0, "PBEsol": 0.0, "RPBE": 0.0}}, {"defect": "Mo in place of Ru, with one Ru vacancy", "searched": {"PET-MAD": {"starts": 134, "forms": 108, "paths": 318}, "r²SCAN": {"forms": 17, "paths": 11, "further_tops_looked_at": 3}}, "forms": [{"form": "A", "Mo": {"height_A": 0.0, "neighbours_A": {"Ru": [2.65, 2.66, 2.71, 2.71, 2.71, 2.71, 2.71, 2.71, 2.9, 2.9, 2.9, 2.9]}, "next_atom_beyond_those_A": 3.71, "Voronoi_volume_A3": 15.4, "from_the_nearest_Ru_site_A": 0.02, "Bader_charge_e": 0.84}, "emptiest_Ru_site_before_it_was_emptied": {"height_A": 0.0, "neighbours_A": {"Ru": [2.53, 2.53, 2.61, 2.61, 2.61, 2.61, 2.62, 2.62, 2.62, 2.7, 2.7]}, "next_atom_beyond_those_A": 3.7, "Voronoi_volume_A3": 13.0}, "nearest_atom_to_that_site_now_A": 2.42, "Mo_to_that_A": 2.6, "over_the_lowest_form_eV": {"r²SCAN": 0.0}}, {"form": "B", "Mo": {"height_A": 0.0, "neighbours_A": {"Ru": [2.57, 2.6, 2.68, 2.73, 2.73, 2.76, 2.76, 2.79, 2.8, 2.8, 2.89, 2.89]}, "next_atom_beyond_those_A": 3.76, "Voronoi_volume_A3": 15.0, "from_the_nearest_Ru_site_A": 0.09, "Bader_charge_e": 0.82}, "emptiest_Ru_site_before_it_was_emptied": {"height_A": 0.0, "neighbours_A": {"Ru": [2.53, 2.53, 2.61, 2.61, 2.61, 2.61, 2.62, 2.62, 2.62, 2.7, 2.7]}, "next_atom_beyond_those_A": 3.7, "Voronoi_volume_A3": 13.0}, "nearest_atom_to_that_site_now_A": 2.43, "Mo_to_that_A": 2.53, "over_the_lowest_form_eV": {"r²SCAN": 0.03}}, {"form": "C", "Mo": {"height_A": 2.1, "neighbours_A": {"Ru": [2.63, 2.64, 2.64, 2.71, 2.71, 2.73, 2.73, 2.75, 2.75, 2.8, 2.8]}, "next_atom_beyond_those_A": 3.55, "Voronoi_volume_A3": 15.4, "from_the_nearest_Ru_site_A": 0.19, "Bader_charge_e": 0.84}, "emptiest_Ru_site_before_it_was_emptied": {"height_A": 0.0, "neighbours_A": {"Ru": [2.53, 2.53, 2.61, 2.61, 2.61, 2.61, 2.62, 2.62, 2.62, 2.7, 2.7]}, "next_atom_beyond_those_A": 3.7, "Voronoi_volume_A3": 13.0}, "nearest_atom_to_that_site_now_A": 2.34, "Mo_to_that_A": 2.34, "over_the_lowest_form_eV": {"r²SCAN": 0.09}}, {"form": "D", "Mo": {"height_A": 2.24, "neighbours_A": {"Ru": [2.5, 2.61, 2.63, 2.66, 2.7, 2.7, 2.71, 2.71, 2.72, 2.73, 2.89, 2.89]}, "next_atom_beyond_those_A": 3.67, "Voronoi_volume_A3": 13.9, "from_the_nearest_Ru_site_A": 0.04, "Bader_charge_e": 0.85}, "emptiest_Ru_site_before_it_was_emptied": {"height_A": 0.0, "neighbours_A": {"Ru": [2.53, 2.53, 2.61, 2.61, 2.61, 2.61, 2.62, 2.62, 2.62, 2.7, 2.7]}, "next_atom_beyond_those_A": 3.7, "Voronoi_volume_A3": 13.0}, "nearest_atom_to_that_site_now_A": 2.4, "Mo_to_that_A": 3.66, "over_the_lowest_form_eV": {"r²SCAN": 0.15}}, {"form": "E", "Mo": {"height_A": 2.28, "neighbours_A": {"Ru": [2.5, 2.59, 2.62, 2.64, 2.66, 2.71, 2.74, 2.76, 2.77, 2.93, 2.94]}, "next_atom_beyond_those_A": 3.55, "Voronoi_volume_A3": 15.2, "from_the_nearest_Ru_site_A": 0.07, "Bader_charge_e": 0.85}, "emptiest_Ru_site_before_it_was_emptied": {"height_A": 2.28, "neighbours_A": {"Ru": [2.53, 2.61, 2.63, 2.63, 2.68, 2.68, 2.68, 2.68, 2.7, 2.7, 2.89, 2.89]}, "next_atom_beyond_those_A": 3.7, "Voronoi_volume_A3": 13.7}, "nearest_atom_to_that_site_now_A": 2.39, "Mo_to_that_A": 2.64, "over_the_lowest_form_eV": {"r²SCAN": 0.56}}, {"form": "F", "Mo": {"height_A": 1.91, "neighbours_A": {"Ru": [2.56, 2.61, 2.65, 2.66, 2.66, 2.68, 2.7, 2.73, 2.74, 2.75, 2.77]}, "next_atom_beyond_those_A": 3.73, "Voronoi_volume_A3": 14.6, "from_the_nearest_Ru_site_A": 0.06, "Bader_charge_e": 0.82}, "emptiest_Ru_site_before_it_was_emptied": {"height_A": 2.28, "neighbours_A": {"Ru": [2.53, 2.61, 2.63, 2.63, 2.68, 2.68, 2.68, 2.68, 2.7, 2.7, 2.89, 2.89]}, "next_atom_beyond_those_A": 3.7, "Voronoi_volume_A3": 13.7}, "nearest_atom_to_that_site_now_A": 2.41, "Mo_to_that_A": 2.67, "over_the_lowest_form_eV": {"r²SCAN": 0.67}}, {"form": "G", "Mo": {"height_A": 2.26, "neighbours_A": {"Ru": [2.47, 2.62, 2.63, 2.64, 2.66, 2.68, 2.72, 2.72, 2.77, 2.86, 2.92]}, "next_atom_beyond_those_A": 3.56, "Voronoi_volume_A3": 14.8, "from_the_nearest_Ru_site_A": 0.07, "Bader_charge_e": 0.84}, "emptiest_Ru_site_before_it_was_emptied": {"height_A": 1.88, "neighbours_A": {"Ru": [2.61, 2.61, 2.61, 2.67, 2.68, 2.68, 2.7, 2.7, 2.72, 2.72, 2.72, 2.72]}, "next_atom_beyond_those_A": 3.76, "Voronoi_volume_A3": 13.6}, "nearest_atom_to_that_site_now_A": 2.49, "Mo_to_that_A": 2.62, "over_the_lowest_form_eV": {"r²SCAN": 0.73}}], "lowest_form_over_the_lowest_state_of_Mo_here_eV": {"r²SCAN": 1.98, "PBEsol": 2.16, "RPBE": 1.89}, "main_hops": [{"hop": 1, "between_forms": ["E", "E"], "atoms_that_move_A": [["Mo", 2.58]], "Mo_at_the_top": {"height_A": 2.11, "neighbours_A": {"Ru": [2.46, 2.52, 2.55, 2.56, 2.65, 2.66, 2.76, 2.76]}, "next_atom_beyond_those_A": 3.51, "Voronoi_volume_A3": 16.8, "Bader_charge_e": 0.85}, "top_over_its_two_ends_eV": {"r²SCAN": [1.31, 1.31]}, "top_over_the_lowest_form_eV": {"r²SCAN": 1.86}}, {"hop": 2, "between_forms": ["D", "E"], "atoms_that_move_A": [["Ru", 2.26]], "Ru_at_the_top": {"height_A": 1.0, "neighbours_A": {"Ru": [2.51, 2.51, 2.54, 2.54]}, "next_atom_beyond_those_A": 2.85, "Voronoi_volume_A3": 16.9, "Bader_charge_e": -0.0, "moment_muB": 0.5}, "top_over_its_two_ends_eV": {"r²SCAN": [1.76, 1.36]}, "top_over_the_lowest_form_eV": {"r²SCAN": 1.92}}, {"hop": 3, "between_forms": ["one that isn't listed", "one that isn't listed"], "atoms_that_move_A": [["Ru", 2.51]], "Ru_at_the_top": {"height_A": 0.8, "neighbours_A": {"Ru": [2.39, 2.47, 2.47, 2.78, 2.87, 2.93, 2.94], "Mo": [2.46]}, "next_atom_beyond_those_A": 3.41, "Voronoi_volume_A3": 16.7, "Bader_charge_e": -0.06}, "top_over_the_lowest_form_eV": {"r²SCAN": 2.53}}, {"hop": 4, "between_forms": ["one that isn't listed", "one that isn't listed"], "atoms_that_move_A": [["Ru", 2.49]], "Ru_at_the_top": {"height_A": 0.78, "neighbours_A": {"Ru": [2.37, 2.45, 2.47, 2.51, 2.76, 2.87, 2.91, 2.91]}, "next_atom_beyond_those_A": 3.43, "Voronoi_volume_A3": 16.6, "Bader_charge_e": 0.06}, "top_over_the_lowest_form_eV": {"r²SCAN": 2.53}}, {"hop": 5, "between_forms": ["F", "G"], "atoms_that_move_A": [["Mo", 2.61]], "Mo_at_the_top": {"height_A": 2.21, "neighbours_A": {"Ru": [2.37, 2.4, 2.47, 2.5]}, "next_atom_beyond_those_A": 2.84, "Voronoi_volume_A3": 17.2, "Bader_charge_e": 0.82}, "top_over_its_two_ends_eV": {"r²SCAN": [1.92, 1.86]}, "top_over_the_lowest_form_eV": {"r²SCAN": 2.58}}], "lowest_route_along_[1-210]": {"hops_in_a_repeat": 5, "repeat_A": {"[1-210]": 2.7, "[10-1-2]": 0.0}, "highest_hop": 2, "migration_barrier_eV": {"r²SCAN": 1.92, "PBEsol": 1.96, "RPBE": 1.75}}, "lowest_route_along_[10-1-2]": {"hops_in_a_repeat": 11, "repeat_A": {"[1-210]": 1.35, "[10-1-2]": 4.86}, "highest_hop": 5, "migration_barrier_eV": {"r²SCAN": 2.58, "PBEsol": 2.68, "RPBE": 2.4}}}, {"defect": "Mo as an interstitial, or on a site beside an interstitial Ru atom", "not_calculated": "The learned potential put this defect's forms, and any routes that it found, over 1 eV above another's."}], "result": {"in the perfect crystal": {"carried_in_r²SCAN_by": "Mo in place of Ru, with one Ru vacancy", "activation_energy_eV": {"r²SCAN": 5.26, "PBEsol": 5.55, "RPBE": 4.9}}, "along [1-210]": {"carried_in_r²SCAN_by": "Mo in place of Ru, with one Ru vacancy", "activation_energy_eV": {"r²SCAN": 3.89, "PBEsol": 4.12, "RPBE": 3.64}}, "along [10-1-2]": {"carried_in_r²SCAN_by": "Mo in place of Ru, with one Ru vacancy", "activation_energy_eV": {"r²SCAN": 4.56, "PBEsol": 4.84, "RPBE": 4.29}}, "segregation_energy_eV_negative_if_bound": {"r²SCAN": -0.23, "PBEsol": -0.25, "RPBE": -0.21}, "easiest_top_over_the_lowest_state_in_the_perfect_crystal_eV": {"r²SCAN": 3.67, "PBEsol": 3.87, "RPBE": 3.43}, "easiest_direction_less_the_perfect_crystal_eV": {"r²SCAN": -1.37, "PBEsol": -1.43, "RPBE": -1.26}, "agreement": "The methods agree on the sign. In r²SCAN, PBEsol and RPBE the activation energy is lower along the boundary. They span 0.17 eV, or 12% of the largest.", "with_the_segregation_energy_counted": {"about": "That difference plus the segregation energy is the change in the activation energy of the flux of Mo, while it's dilute and in equilibrium with the perfect crystal. A strongly bound one soon fills its sites, and then gains less.", "easiest_direction_less_the_perfect_crystal_eV": {"r²SCAN": -1.59, "PBEsol": -1.68, "RPBE": -1.47}, "agreement": "The methods agree on the sign. In r²SCAN, PBEsol and RPBE that flux has a lower activation energy along the boundary. They span 0.21 eV, or 12% of the largest."}, "log10_rates": {"about": "The common logarithm of (kT/h) exp(−E/kT), per second, with that activation energy as E. The prefactor is assumed, and entropies and correlation are left out, so it may be off by a few powers of ten.", "at_100_C": {"easiest direction": {"r²SCAN": -39.6, "PBEsol": -42.8, "RPBE": -36.3, "spread": 6.5}, "perfect crystal": {"r²SCAN": -58.2, "PBEsol": -62.1, "RPBE": -53.3, "spread": 8.8}}, "at_400_C": {"easiest direction": {"r²SCAN": -16.0, "PBEsol": -17.7, "RPBE": -14.1, "spread": 3.6}, "perfect crystal": {"r²SCAN": -26.2, "PBEsol": -28.4, "RPBE": -23.5, "spread": 4.9}}}}, "structures": {"of": "Mo in place of Ru, with one Ru vacancy, at the boundary, relaxed in r²SCAN", "cell_A": [[6.7603, -4.8633, 0.0], [6.7603, 4.8633, 0.0], [0.0, 0.0, 28.8611]], "boundary_at_z_A": 14.43, "symbols": "Ru Ru Ru Ru Ru Ru Ru Ru Ru Ru Ru Ru Ru Ru Ru Ru Ru Ru Ru Ru Ru Ru Ru Ru Ru Ru Ru Ru Ru Ru Ru Ru Ru Ru Ru Ru Ru Ru Ru Ru Ru Ru Ru Ru Ru Ru Ru Ru Ru Ru Ru Ru Ru Ru Ru Ru Ru Ru Ru Ru Ru Ru Ru Ru Ru Ru Ru Ru Ru Ru Ru Ru Ru Ru Ru Ru Ru Ru Ru Ru Ru Ru Ru Ru Ru Ru Ru Ru Ru Ru Ru Ru Ru Ru Ru Ru Ru Ru Ru Ru Ru Ru Ru Ru Ru Ru Ru Ru Ru Ru Ru Ru Ru Ru Ru Ru Ru Ru Ru Ru Ru Ru Ru Ru Ru Ru Ru Ru Ru Ru Ru Ru Ru Ru Ru Ru Ru Ru Mo", "lowest_form_A": [[2.03, 2.2, 0.0], [0.68, 4.43, 0.0], [0.68, 0.77, 1.88], [0.68, 0.77, 26.98], [4.73, 2.2, 0.0], [3.38, 4.43, 0.0], [3.38, 0.77, 1.88], [3.38, 0.77, 26.98], [7.44, 2.2, 0.0], [6.08, 4.43, 0.0], [6.08, 0.77, 1.88], [6.08, 0.77, 26.98], [10.14, 2.2, 0.0], [8.79, 4.43, 0.0], [8.79, 0.77, 1.88], [8.79, 0.77, 26.98], [12.84, 2.2, 0.0], [11.49, 4.43, 0.0], [11.49, 0.77, 1.88], [11.49, 0.77, 26.98], [0.68, 3.34, 2.28], [2.03, 1.86, 3.98], [-0.68, 4.47, 4.3], [0.68, 2.98, 6.02], [2.02, 0.74, 6.37], [-0.68, 4.11, 8.07], [0.67, 1.87, 8.42], [2.03, 0.38, 10.14], [-0.68, 3.0, 10.46], [0.67, 1.5, 12.15], [0.67, 4.09, 12.54], [0.7, 0.42, 14.43], [0.67, 4.09, 16.32], [0.67, 1.5, 16.71], [-0.68, 3.0, 18.4], [2.03, 0.38, 18.72], [0.67, 1.87, 20.44], [-0.68, 4.11, 20.79], [2.03, 0.74, 22.49], [0.68, 2.98, 22.84], [-0.68, 4.47, 24.56], [2.03, 1.85, 24.88], [0.68, 3.34, 26.58], [3.38, 3.34, 2.28], [4.73, 1.86, 3.98], [2.03, 4.47, 4.3], [3.38, 2.98, 6.03], [4.73, 0.74, 6.37], [2.03, 4.11, 8.09], [3.38, 1.87, 8.43], [4.74, 0.38, 10.14], [2.01, 3.01, 10.49], [3.39, 1.5, 12.17], [3.37, 4.1, 12.54], [2.03, 2.67, 14.43], [3.42, 0.41, 14.43], [3.37, 4.1, 16.32], [3.39, 1.5, 16.69], [2.01, 3.01, 18.37], [4.74, 0.38, 18.73], [3.38, 1.87, 20.44], [2.03, 4.11, 20.77], [4.73, 0.74, 22.49], [3.38, 2.98, 22.84], [2.03, 4.47, 24.56], [4.73, 1.86, 24.88], [3.38, 3.34, 26.58], [6.08, 3.35, 2.28], [7.44, 1.86, 3.98], [4.73, 4.47, 4.3], [6.08, 2.98, 6.03], [7.44, 0.74, 6.37], [4.73, 4.11, 8.08], [6.08, 1.86, 8.43], [7.43, 0.38, 10.14], [4.74, 2.98, 10.49], [6.08, 1.5, 12.26], [6.08, 4.08, 12.57], [4.8, 2.63, 14.43], [6.08, 4.08, 16.29], [6.08, 1.5, 16.6], [4.74, 2.98, 18.38], [7.43, 0.38, 18.72], [6.08, 1.86, 20.43], [4.73, 4.11, 20.78], [7.44, 0.74, 22.49], [6.08, 2.98, 22.84], [4.73, 4.47, 24.56], [7.44, 1.86, 24.88], [6.08, 3.34, 26.58], [8.79, 3.34, 2.28], [10.14, 1.85, 3.98], [7.44, 4.47, 4.3], [8.79, 2.98, 6.03], [10.14, 0.74, 6.38], [7.44, 4.11, 8.08], [8.79, 1.87, 8.43], [10.14, 0.38, 10.14], [7.42, 2.98, 10.49], [8.78, 1.5, 12.17], [8.79, 4.1, 12.54], [7.36, 2.63, 14.43], [8.74, 0.41, 14.43], [8.79, 4.1, 16.32], [8.78, 1.5, 16.69], [7.42, 2.98, 18.37], [10.14, 0.38, 18.72], [8.79, 1.87, 20.44], [7.44, 4.11, 20.78], [10.14, 0.74, 22.49], [8.79, 2.98, 22.84], [7.44, 4.47, 24.56], [10.14, 1.85, 24.88], [8.79, 3.34, 26.58], [11.49, 3.34, 2.28], [12.84, 1.86, 3.98], [10.14, 4.47, 4.3], [11.49, 2.98, 6.02], [12.84, 0.74, 6.38], [10.14, 4.11, 8.09], [11.49, 1.87, 8.42], [12.84, 0.38, 10.14], [10.15, 3.01, 10.49], [11.49, 1.5, 12.15], [11.49, 4.09, 12.54], [10.13, 2.68, 14.43], [11.46, 0.42, 14.43], [11.49, 4.09, 16.32], [11.49, 1.5, 16.71], [10.15, 3.01, 18.37], [12.84, 0.38, 18.72], [11.49, 1.87, 20.44], [10.14, 4.11, 20.77], [12.84, 0.74, 22.49], [11.49, 2.98, 22.84], [10.14, 4.47, 24.56], [12.84, 1.86, 24.88], [11.49, 3.34, 26.58], [-0.68, 2.69, 14.43]], "top_of_the_easiest_route_A": [[2.03, 2.2, 0.0], [0.68, 4.43, 0.0], [0.68, 0.77, 1.88], [0.68, 0.77, 26.98], [4.73, 2.2, 0.0], [3.38, 4.43, 0.0], [3.38, 0.77, 1.88], [3.38, 0.77, 26.98], [7.44, 2.2, 0.0], [6.08, 4.43, 0.0], [6.08, 0.77, 1.88], [6.08, 0.77, 26.98], [10.14, 2.2, 0.0], [8.79, 4.43, 0.0], [8.79, 0.77, 1.88], [8.79, 0.77, 26.98], [12.84, 2.2, 0.0], [11.49, 4.43, 0.0], [11.49, 0.77, 1.88], [11.49, 0.77, 26.98], [0.67, 3.34, 2.28], [2.02, 1.84, 3.98], [-0.68, 4.46, 4.3], [0.67, 2.97, 6.02], [2.02, 0.73, 6.36], [-0.7, 4.1, 8.09], [0.67, 1.84, 8.43], [2.03, 0.34, 10.13], [-0.69, 2.96, 10.48], [0.67, 4.08, 12.56], [-0.67, 2.68, 14.47], [0.75, 0.44, 14.41], [0.65, 4.16, 16.34], [0.68, 1.54, 16.69], [-0.69, 3.05, 18.38], [2.04, 0.41, 18.72], [0.68, 1.89, 20.44], [-0.68, 4.14, 20.78], [2.02, 0.76, 22.49], [0.68, 3.0, 22.84], [-0.68, 4.48, 24.56], [2.03, 1.86, 24.88], [0.68, 3.35, 26.58], [3.38, 3.34, 2.28], [4.73, 1.85, 3.98], [2.03, 4.46, 4.3], [3.38, 2.96, 6.03], [4.73, 0.73, 6.36], [2.02, 4.09, 8.07], [3.37, 1.84, 8.42], [4.72, 0.36, 10.13], [2.06, 2.97, 10.46], [3.4, 1.02, 13.43], [3.37, 3.88, 12.59], [1.98, 2.79, 14.56], [3.38, 4.15, 16.33], [3.38, 1.52, 16.56], [2.04, 3.01, 18.38], [4.72, 0.41, 18.72], [3.38, 1.89, 20.43], [2.03, 4.13, 20.78], [4.73, 0.76, 22.49], [3.38, 3.0, 22.84], [2.03, 4.48, 24.56], [4.73, 1.86, 24.88], [3.38, 3.35, 26.58], [6.08, 3.34, 2.28], [7.44, 1.84, 3.98], [4.73, 4.46, 4.3], [6.08, 2.97, 6.02], [7.43, 0.72, 6.38], [4.73, 4.09, 8.08], [6.08, 1.85, 8.42], [7.43, 0.34, 10.15], [4.7, 2.97, 10.47], [6.02, 1.47, 12.15], [6.07, 4.06, 12.55], [4.77, 2.79, 14.56], [6.01, 0.44, 14.41], [6.1, 4.16, 16.35], [6.08, 1.54, 16.7], [4.72, 3.01, 18.37], [7.44, 0.41, 18.73], [6.08, 1.89, 20.44], [4.73, 4.13, 20.78], [7.44, 0.76, 22.49], [6.08, 3.0, 22.84], [4.73, 4.48, 24.56], [7.44, 1.86, 24.88], [6.08, 3.35, 26.58], [8.79, 3.34, 2.28], [10.14, 1.85, 3.98], [7.44, 4.46, 4.3], [8.78, 2.97, 6.02], [10.14, 0.72, 6.38], [7.45, 4.09, 8.1], [8.79, 1.84, 8.42], [10.14, 0.34, 10.16], [7.44, 2.96, 10.48], [8.78, 1.44, 12.13], [8.76, 3.95, 12.54], [7.42, 2.69, 14.45], [8.78, 0.46, 14.42], [8.8, 4.12, 16.33], [8.79, 1.54, 16.71], [7.45, 3.04, 18.38], [10.14, 0.41, 18.73], [8.79, 1.89, 20.45], [7.44, 4.14, 20.78], [10.14, 0.76, 22.49], [8.79, 3.0, 22.84], [7.44, 4.48, 24.56], [10.14, 1.86, 24.88], [8.79, 3.35, 26.58], [11.49, 3.34, 2.28], [12.84, 1.84, 3.98], [10.14, 4.46, 4.3], [11.49, 2.97, 6.02], [12.84, 0.72, 6.37], [10.14, 4.08, 8.06], [11.49, 1.84, 8.42], [12.84, 0.34, 10.13], [10.14, 2.98, 10.46], [11.48, 1.44, 12.15], [11.53, 3.96, 12.54], [10.15, 2.72, 14.42], [11.5, 0.46, 14.42], [11.49, 4.13, 16.32], [11.49, 1.54, 16.7], [10.14, 3.02, 18.4], [12.84, 0.41, 18.73], [11.49, 1.89, 20.45], [10.14, 4.14, 20.79], [12.84, 0.76, 22.49], [11.49, 3.0, 22.84], [10.14, 4.49, 24.56], [12.84, 1.86, 24.88], [11.49, 3.35, 26.58], [0.76, 1.5, 12.17]]}, "run_times": ["search for forms and paths on the learned potential PET-MAD, 18 runs (95 to 140 atoms): 1 to 3,788 s each on 8 vCPUs (AMD EPYC, Intel Xeon).", "search for forms and paths on the learned potential PET-MAD, 2 runs (139 to 141 atoms): 932 to 3,238 s each on 16 vCPUs (AMD EPYC).", "r²SCAN relaxations of forms, paths and saddles in the DFT code, in which at least one calculation stopped for want of memory, 16 runs: 354 to 2,669 s each on 8 vCPUs (AMD EPYC, Intel Xeon).", "r²SCAN relaxations of forms, paths and saddles in the DFT code, 16 runs (139 to 140 atoms): 260 to 890 s each on 16 vCPUs (AMD EPYC, Intel Xeon).", "r²SCAN single point, with a search for lower electronic states, in the DFT code, 2 runs (140 atoms): 725 to 805 s each on 16 vCPUs (AMD EPYC).", "PBEsol stresses of the perfect crystal, for its lattice, in the DFT code (2 atoms): 13 s on 16 vCPUs (AMD EPYC).", "PBEsol single point, with a search for lower electronic states, in the DFT code, 2 runs (140 atoms): 348 to 362 s each on 16 vCPUs (AMD EPYC).", "RPBE stresses of the perfect crystal, for its lattice, in the DFT code (2 atoms): 13 s on 16 vCPUs (AMD EPYC).", "RPBE single point, with a search for lower electronic states, in the DFT code, 2 runs (140 atoms): 343 to 853 s each on 16 vCPUs (AMD EPYC, Intel Xeon).", "r²SCAN relaxations of forms, paths and saddles in the DFT code, 36 runs (95 to 139 atoms): 211 to 4,686 s each on 8 vCPUs (AMD EPYC, Intel Xeon).", "r²SCAN single point, with a search for lower electronic states, in the DFT code, 12 runs (139 atoms): 48 to 77 s each on one H100.", "PBEsol single point, with a search for lower electronic states, in the DFT code, 6 runs (139 atoms): 23 to 35 s each on one H100.", "RPBE single point, with a search for lower electronic states, in the DFT code, 6 runs (139 atoms): 24 to 30 s each on one H100.", "r²SCAN single point, with a search for lower electronic states, in the DFT code, 11 runs (95 to 96 atoms): 617 to 3,116 s each on 8 vCPUs (AMD EPYC, Intel Xeon).", "PBEsol single point, with a search for lower electronic states, in the DFT code, 5 runs (95 to 96 atoms): 238 to 910 s each on 8 vCPUs (AMD EPYC, Intel Xeon).", "RPBE single point, with a search for lower electronic states, in the DFT code, 5 runs (95 to 96 atoms): 251 to 1,050 s each on 8 vCPUs (AMD EPYC, Intel Xeon)."]}